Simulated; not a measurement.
{"title": "Electromigration barriers: the Al interstitial in Al3Y", "crystal": {"formula": "Al3Y", "structure": "D019", "space group": "P6_3/mmc (194)", "r²SCAN conventional cell's edges in Å, and its angles": [6.299, 6.299, 4.569, 90.0, 90.0, 120.0]}, "method": "Plane-wave PAW DFT in our DFT code, in a periodic cell of 96 sites, at the perfect crystal's lattice at 0 K, with no spin–orbit coupling or zero-point energy. The learned potential PET-MAD proposed the starting structures, and gives none of the values. Structures and vibrations are r²SCAN's, without spin, with 0.25 eV of Gaussian smearing and k-points about 0.25 Å⁻¹ apart. Energies are single points on an interpolated mesh that is three times as fine, extrapolated from 0.15 eV of smearing to none, each with a search for lower electronic and magnetic states at 0.29 Å⁻¹. PBEsol and RPBE take those structures, scaled to their own volumes of the crystal. The smooth cutoff's middle is 360 eV in r²SCAN and 360 eV in the others. Each energy is corrected to zero pressure, by r²SCAN's stress and bulk modulus. The vibrations of form 2 were run separately.", "lab_check": "This method missed its lab check. The main method differed from the measured values of 12 energies of vacancies' formation and migration by 12% on average; 5 elements' activation energies of self-diffusion by 3% on average; 5 elements' diffusion coefficients at high temperatures by a factor of 6.9 on average (all too low); 7 tracers' activation energies in compounds by 27% on average (5 too high); and 4 tracers' diffusion coefficients in compounds by a factor of 110 on average (all too low). Those are in Al, Co, Cu, Mo, MoSi2, Ni2Si, Ni3Al, NiAl, TiAl and W, and we found no firm value for Ru, Rh or Ir. Only the compounds' tracers were outside our limits. Compounds were taken as exactly stoichiometric, though a slight excess of one element can move their energies by more than these misses.", "our_tests": "In r²SCAN, in five or six crystals of high symmetry, cells of over twice the size moved 24 single defects' formation energies by 2% on average (0.13 eV at most), and 10 vacancies' barriers by 2% (0.08 eV). One of those cells' 9 searches for an interstitial missed its lowest form, by 0.2 eV. Denser k-points moved such energies by under 1% on average, and prefactors by up to threefold. A second search, on another potential, repeated 20 of 20 defects' barriers, and VASP's single points differed on 13 by under 1% on average (0.04 eV at most). A search can still miss a lower form or route. ", "about": "As this defect travels it carries 1 Al atom with it. A migration barrier is the highest saddle of the lowest route found on which the defect advances without end, over the lowest form that has the same atoms, which needn't lie on that route. How much it carries depends on its number too, so the activation energy adds its formation energy, with atoms taken from or given to the bulk. That is an effective energy at 300 °C, with the chemical potentials that the bulk's single defects set at the exact composition. Rates are from classical harmonic transition-state theory, with the forms in equilibrium with each other, and are poor for barriers under about 0.15 eV. All methods use r²SCAN's vibrations of all the free atoms, in which any mode under 1.0 THz counts as that, but for a saddle's unstable one. Diffusion is that of a walk on the listed hops. A hop with no prefactor of its own takes that of r²SCAN's limiting one, and a form with no vibrations of its own takes the entropy of r²SCAN's lowest. The walk's count of parallel paths can be threefold off. The temperatures stand for a working chip, an accelerated test and the hottest step in making its wiring, at zero pressure. The current's force isn't calculated here. Lengths are in Å, volumes in Å³, charges in e and moments in μB. Directions have three indices. Bader charges are rough, and are left out where the program found their basins unstable.", "search": {"about": "The potential tried the extra atom's hops, alone and in exchange with a neighbour. The defect could have at most two further misplaced atoms or empty sites, within about 5 Å. It sought no saddle over 7 eV. r²SCAN screened the likely hops by single points, and refined the lowest routes by climbing-image elastic bands.", "on the potential": {"forms": 4, "elastic bands": 442}, "in r²SCAN": {"single points": 17, "relaxations": 6, "elastic bands": 7}}, "effective formation energy of its lowest form, eV": {"r²SCAN": 3.33, "PBEsol": 3.28, "RPBE": 3.05, "spread": "0.28 eV, or 9% of their mean size"}, "supercell": [[6.2992, -10.9106, 0.0], [-6.2992, -10.9106, 0.0], [0.0, 0.0, -13.7064]], "perfect crystal, in r²SCAN": {"Al": {"mean Bader charge": -0.48, "mean Bader volume": 20.7}, "Y": {"mean Bader charge": 1.43, "mean Bader volume": 16.5}}, "forms, with energies over each method's lowest": [{"form": 1, "energy, eV": {"r²SCAN": 0.0, "PBEsol": 0.01, "RPBE": 0.0}, "in r²SCAN": {"parts": [{"part": "Al interstitial", "neighbours": {"Al": "3 at 2.40", "Y": "2 at 2.65"}}], "structure": {"elements, in order": "Al73Y24", "positions": [[-0.0006, -9.6747, -5.7105], [2.0819, -6.0717, -5.7103], [-2.0826, -6.0721, -5.7104], [3.1825, -7.0259, -8.0466], [1.3763, -10.153, -8.0462], [4.9226, -10.1161, -7.9929], [-0.0004, -9.4243, -1.068], [1.8623, -6.1982, -1.0683], [-1.8629, -6.1984, -1.0679], [3.1825, -7.0259, -3.3747], [1.3763, -10.1528, -3.3755], [4.9226, -10.1161, -3.4291], [-0.0003, -9.4231, -10.3526], [1.8612, -6.1989, -10.3524], [-1.8618, -6.1991, -10.3526], [3.1841, -7.0416, -12.5637], [1.3912, -10.1472, -12.5637], [4.9279, -10.119, -12.5642], [3.0931, -14.6639, -5.7114], [4.9173, -11.7081, -5.7111], [1.4446, -11.809, -5.7114], [-0.0005, -1.5893, -7.9929], [-1.8058, -4.642, -8.0463], [1.8054, -4.6414, -8.0465], [3.1162, -14.7567, -1.1233], [4.9331, -11.6993, -1.1357], [1.3767, -11.7436, -1.1234], [-0.0005, -1.5891, -3.4289], [-1.8057, -4.6421, -3.3753], [1.8055, -4.6413, -3.3747], [3.1164, -14.7569, -10.2994], [4.933, -11.6993, -10.2863], [1.3766, -11.7435, -10.2994], [-0.0002, -1.5832, -12.5641], [-1.793, -4.6321, -12.5637], [1.793, -4.6318, -12.5637], [-3.0928, -14.6646, -5.7112], [-1.445, -11.8097, -5.7112], [-4.9188, -11.7079, -5.7111], [-0.0003, -12.5128, -8.0023], [-1.7616, -15.5643, -8.0022], [1.7618, -15.565, -8.0022], [-3.1167, -14.7562, -1.1232], [-1.3779, -11.7441, -1.1233], [-4.9332, -11.6994, -1.1354], [-0.0004, -12.5126, -3.4214], [-1.7615, -15.5641, -3.4213], [1.762, -15.5651, -3.4215], [-3.1168, -14.7566, -10.2992], [-1.3776, -11.7438, -10.2992], [-4.9333, -11.6994, -10.2863], [-0.0004, -12.5279, -12.5649], [-1.7486, -15.5566, -12.5649], [1.7485, -15.5573, -12.5649], [-0.0005, -20.2259, -5.7111], [1.6461, -17.1683, -5.7113], [-1.6473, -17.1674, -5.7113], [-3.1827, -7.0261, -8.0465], [-4.9237, -10.1161, -7.993], [-1.3769, -10.153, -8.0464], [-0.0002, -20.2438, -1.1354], [1.7388, -17.142, -1.1232], [-1.7396, -17.1416, -1.123], [-3.1827, -7.0261, -3.3749], [-4.9239, -10.1162, -3.4288], [-1.3768, -10.1531, -3.375], [-0.0002, -20.2439, -10.2866], [1.7391, -17.1419, -10.2995], [-1.74, -17.1416, -10.2996], [-3.1849, -7.0423, -12.5637], [-4.9285, -10.119, -12.5641], [-1.3922, -10.1476, -12.5637], [0.0003, -7.271, -5.7089], [3.1087, -9.0681, -5.7107], [0.0001, -7.2736, -3.058], [3.146, -9.0902, -1.1334], [-0.0004, -7.2738, -12.5645], [3.1463, -9.0903, -10.2878], [3.1576, -12.7242, -8.0374], [-0.0002, -3.684, -5.7106], [3.1575, -12.7241, -3.3852], [-0.0003, -3.6407, -1.1334], [3.157, -12.7245, -12.5645], [-0.0002, -3.6404, -10.2877], [-3.1584, -12.7239, -8.0366], [0.0003, -14.5467, -5.7121], [-3.1585, -12.7239, -3.3858], [-0.0001, -14.5473, -1.1334], [-3.1576, -12.7246, -12.5642], [-0.0001, -14.5473, -10.2903], [-0.0004, -18.1943, -8.0376], [-3.1096, -9.0685, -5.7105], [-0.0005, -18.1944, -3.3849], [-3.1465, -9.0902, -1.1337], [-0.0004, -18.1932, -12.5644], [-3.1468, -9.0904, -10.2875], [-0.0001, -7.2738, -8.3603]]}}}, {"form": 2, "energy, eV": {"r²SCAN": 0.11, "PBEsol": 0.0, "RPBE": 0.07}, "in r²SCAN": {"parts": [{"part": "Al interstitial", "neighbours": {"Al": "2 at 2.36, 4 at 2.93", "Y": "1 at 2.58, 2 at 2.87"}}], "its vibrations' entropy over form 1's, with thermal expansion, in k": -0.6, "its share of these defects at 300 °C": 0.15}}], "hops, with energies likewise": [{"hop": 1, "from form": 1, "to form": 1, "moves": ["Al goes 2.14 Å along about ⟨110⟩, from Al's site to Al's site", "Al goes 1.94 Å along about ⟨120⟩, from Al's site to off the sites", "Al goes 1.94 Å along about ⟨210⟩, from off the sites to Al's site"], "saddle, eV": {"r²SCAN": 0.15, "PBEsol": 0.01, "RPBE": 0.1}, "r²SCAN Vineyard prefactor from form 1, THz": 7.9}, {"hop": 2, "from form": 2, "to form": 1, "moves": ["Al goes 1.62 Å along about ⟨120⟩"], "saddle, eV": {"r²SCAN": 0.22, "PBEsol": 0.14, "RPBE": 0.19}}, {"hop": 3, "from form": 2, "to form": 2, "moves": ["Al goes 2.31 Å"], "saddle, eV": {"r²SCAN": 0.34, "PBEsol": 0.3, "RPBE": 0.32}, "r²SCAN Vineyard prefactor from form 1, THz": 0.48}, {"hop": 4, "from form": 1, "to form": 1, "moves": ["Al goes 2.6 Å, from Al's site to Al's site", "Al goes 2.07 Å along about ⟨210⟩, from off the sites to Al's site", "Al goes 2.07 Å along about ⟨1-10⟩, from Al's site to off the sites"], "saddle, eV": {"r²SCAN": 0.37, "PBEsol": 0.26, "RPBE": 0.28}, "r²SCAN Vineyard prefactor from form 1, THz": 3.7}], "directions": {"in the basal plane": {"the hops in one period of r²SCAN's route, each in some orientation and sense": [1], "limiting hop": {"r²SCAN": 1, "PBEsol": 1, "RPBE": 1}, "migration barrier, eV": {"r²SCAN": 0.15, "PBEsol": 0.01, "RPBE": 0.1, "spread": "0.13 eV, or 156% of their mean size"}, "activation energy, with its formation, eV": {"r²SCAN": 3.48, "PBEsol": 3.3, "RPBE": 3.15, "spread": "0.33 eV, or 10% of their mean size"}, "r²SCAN migration volume": -5.0, "r²SCAN barrier in the fixed cell, with the structures' own k-points and smearing, eV": {"our DFT code": 0.21, "VASP's single points on our DFT code's structures": 0.21}, "rates": {"r²SCAN unstable mode, i THz": 1.7, "r²SCAN Vineyard prefactor from form 1, in the fixed cell, THz": 7.9, "prefactor with thermal expansion, as used, THz": 2.4, "prefactor in a method with another limiting hop or lowest form, from r²SCAN's vibrations of those, with thermal expansion, as used, THz": {"PBEsol": 4.2}, "log10 of the passages over one such saddle each way, per second, over the number of defects in the lowest form": {"100 °C": {"r²SCAN": 10.4, "PBEsol": 12.5, "RPBE": 11.0, "spread": 2.1}, "300 °C": {"r²SCAN": 11.1, "PBEsol": 12.5, "RPBE": 11.5, "spread": 1.4}, "400 °C": {"r²SCAN": 11.3, "PBEsol": 12.5, "RPBE": 11.6, "spread": 1.2}}}, "log10 of the defect's own diffusion coefficient at 300 °C, in cm²/s": {"r²SCAN": -3.2, "PBEsol": -2.4, "RPBE": -2.9}, "limiting saddle, in r²SCAN": {"moving atoms": [{"element": "Al", "off the straight line": 0.36, "neighbours": {"Al": "2 at 2.41, 1 at 2.46, 2 at 2.69, 4 at 2.79"}}, {"element": "Al", "off the straight line": 0.05, "neighbours": {"Al": "1 at 2.41, 1 at 2.72, 1 at 2.80, 2 at 3.08, 2 at 3.25", "Y": "2 at 2.80, 1 at 3.15, 1 at 3.26"}}, {"element": "Al", "off the straight line": 0.05, "neighbours": {"Al": "1 at 2.41, 1 at 2.72, 1 at 2.80, 2 at 3.08, 2 at 3.25", "Y": "2 at 2.80, 1 at 3.15, 1 at 3.26"}}], "structure": {"elements, in order": "Al73Y24", "positions": [[-0.0579, -9.2885, -5.711], [2.9225, -5.324, -5.7109], [-1.7509, -6.2955, -5.711], [3.1214, -7.0021, -7.9347], [1.3378, -10.1158, -8.0099], [4.9371, -10.1245, -8.0001], [0.0175, -9.3724, -1.0863], [1.7921, -6.2334, -1.1058], [-1.8354, -6.1936, -1.0926], [3.1215, -7.0021, -3.4871], [1.3378, -10.1157, -3.4121], [4.9371, -10.1244, -3.4217], [0.0176, -9.3726, -10.3357], [1.7923, -6.2333, -10.316], [-1.8356, -6.1935, -10.3293], [3.1497, -7.0512, -12.5641], [1.4159, -10.1247, -12.5642], [4.8603, -10.1081, -12.5642], [3.1673, -14.8257, -5.7109], [4.9741, -11.6963, -5.7109], [1.313, -11.6688, -5.7109], [0.0007, -1.5764, -8.008], [-1.7841, -4.6678, -8.0079], [1.7558, -4.6507, -8.042], [3.127, -14.7307, -1.1437], [4.8716, -11.7086, -1.1437], [1.4046, -11.7214, -1.1391], [0.0008, -1.5762, -3.4139], [-1.7841, -4.6679, -3.4139], [1.7557, -4.6507, -3.3795], [3.127, -14.7306, -10.2782], [4.8716, -11.7087, -10.2782], [1.4046, -11.7216, -10.2829], [-0.0529, -1.5858, -12.5642], [-1.8027, -4.6167, -12.5642], [1.762, -4.6542, -12.5642], [-3.0692, -13.8419, -5.711], [-1.4337, -11.6713, -5.7109], [-4.8723, -11.702, -5.711], [-0.0194, -12.4666, -8.0098], [-1.8242, -15.5682, -7.9346], [1.7877, -15.5794, -8.0002], [-3.1545, -14.8013, -1.1058], [-1.3233, -11.6949, -1.0863], [-5.003, -11.6796, -1.0926], [-0.0196, -12.4665, -3.412], [-1.8244, -15.5681, -3.4871], [1.7878, -15.5795, -3.4217], [-3.1546, -14.8013, -10.316], [-1.3232, -11.6949, -10.3357], [-5.003, -11.6796, -10.3293], [0.0274, -12.5297, -12.5642], [-1.7675, -15.568, -12.5642], [1.7352, -15.5211, -12.5642], [0.0117, -20.1945, -5.7109], [1.7466, -17.1895, -5.7109], [-1.2471, -17.4644, -5.711], [-3.1588, -7.0404, -8.0168], [-4.9312, -10.1102, -8.0169], [-1.3976, -10.1037, -8.0253], [-0.0441, -20.2553, -1.1081], [1.7716, -17.1107, -1.1081], [-1.7981, -17.1462, -1.1366], [-3.1588, -7.0404, -3.4051], [-4.9312, -10.1101, -3.4051], [-1.3977, -10.1035, -3.3965], [-0.0442, -20.2554, -10.3139], [1.7715, -17.1106, -10.3138], [-1.7981, -17.1461, -10.2853], [-3.1796, -7.0084, -12.5642], [-4.9693, -10.1081, -12.5642], [-1.3615, -10.1245, -12.5642], [1.0042, -6.7864, -5.7112], [3.1376, -9.1037, -5.711], [-0.091, -7.3145, -3.1932], [3.1359, -9.0706, -1.1813], [-0.0165, -7.2639, -12.5641], [3.1359, -9.0707, -10.2406], [3.1369, -12.7218, -7.9522], [0.0535, -3.6677, -5.7108], [3.1369, -12.7218, -3.4696], [-0.0093, -3.6315, -1.1443], [3.1406, -12.7239, -12.5642], [-0.0093, -3.6316, -10.2776], [-3.1598, -12.6297, -8.229], [0.0042, -14.5312, -5.7107], [-3.1598, -12.6297, -3.193], [-0.0255, -14.5463, -1.1815], [-3.1665, -12.7197, -12.5642], [-0.0255, -14.5463, -10.2407], [0.0542, -18.2157, -8.1344], [-3.1729, -9.0788, -5.711], [0.0542, -18.2156, -3.2875], [-3.1631, -9.0844, -1.108], [-0.0162, -18.175, -12.5642], [-3.1631, -9.0844, -10.3138], [-0.0911, -7.3147, -8.2289]]}}}, "along c": {"the hops in one period of r²SCAN's route, each in some orientation and sense": [3, 3], "limiting hop": {"r²SCAN": 3, "PBEsol": 4, "RPBE": 4}, "migration barrier, eV": {"r²SCAN": 0.34, "PBEsol": 0.26, "RPBE": 0.28, "spread": "0.08 eV, or 28% of their mean size"}, "form 1 isn't on this route, whose barrier from its own lowest form is, in eV": {"r²SCAN": 0.23, "PBEsol": 0.3, "RPBE": 0.25}, "activation energy, with its formation, eV": {"r²SCAN": 3.67, "PBEsol": 3.54, "RPBE": 3.33, "spread": "0.34 eV, or 10% of their mean size"}, "r²SCAN migration volume": -0.3, "r²SCAN barrier in the fixed cell, with the structures' own k-points and smearing, eV": {"our DFT code": 0.39, "VASP's single points on our DFT code's structures": 0.4}, "rates": {"r²SCAN unstable mode, i THz": 2.4, "r²SCAN Vineyard prefactor from form 1, in the fixed cell, THz": 0.48, "prefactor with thermal expansion, as used, THz": 0.44, "prefactor in a method with another limiting hop or lowest form, from r²SCAN's vibrations of those, with thermal expansion, as used, THz": {"PBEsol": 5.5, "RPBE": 3.1}, "log10 of the passages over one such saddle each way, per second, over the number of defects in the lowest form": {"100 °C": {"r²SCAN": 7.1, "PBEsol": 9.3, "RPBE": 8.7, "spread": 2.2}, "300 °C": {"r²SCAN": 8.7, "PBEsol": 10.5, "RPBE": 10.0, "spread": 1.8}, "400 °C": {"r²SCAN": 9.1, "PBEsol": 10.8, "RPBE": 10.4, "spread": 1.7}}}, "log10 of the defect's own diffusion coefficient at 300 °C, in cm²/s": {"r²SCAN": -5.6, "PBEsol": -4.9, "RPBE": -4.9}, "limiting saddle, in r²SCAN": {"moving atoms": [{"element": "Al", "off the straight line": 0.0, "neighbours": {"Al": "4 at 2.48", "Y": "2 at 2.59"}, "Bader charge": -1.49, "Bader volume": 23.9}], "structure": {"elements, in order": "Al73Y24", "positions": [[0.0, -9.2989, -5.6861], [1.8124, -6.2499, -5.6856], [-1.8124, -6.2499, -5.6857], [3.1303, -7.0856, -7.9574], [1.3933, -10.0043, -7.9814], [4.9209, -10.1108, -7.9949], [0.0, -9.3382, -1.163], [1.7838, -6.2218, -1.1631], [-1.7838, -6.2219, -1.1631], [3.175, -7.0266, -3.4284], [1.3716, -10.1205, -3.41], [4.924, -10.1643, -3.4538], [0.0, -9.1909, -10.2708], [1.6594, -6.2692, -10.2854], [-1.6593, -6.2693, -10.2853], [3.0915, -7.0465, -12.5918], [1.3713, -10.0659, -12.581], [4.9221, -10.2696, -12.5912], [3.1242, -14.7946, -5.7092], [4.9276, -11.7006, -5.7276], [1.3751, -11.6569, -5.6838], [0.0, -1.5724, -7.9746], [-1.7837, -4.6888, -7.9744], [1.7837, -4.6887, -7.9744], [3.1689, -14.7355, -1.1802], [4.9059, -11.8169, -1.1562], [1.3783, -11.7104, -1.1428], [-0.0001, -1.6117, -3.4516], [-1.8125, -4.6608, -3.452], [1.8125, -4.6607, -3.452], [3.2078, -14.7746, -10.2523], [4.928, -11.7552, -10.263], [1.377, -11.5516, -10.2529], [0.0, -1.7197, -12.5733], [-1.6593, -4.6413, -12.5587], [1.6594, -4.6412, -12.5587], [-3.1242, -14.7946, -5.7092], [-1.3751, -11.6569, -5.6838], [-4.9277, -11.7006, -5.7276], [0.0, -12.2868, -7.9198], [-1.8028, -15.5945, -7.98], [1.8028, -15.5947, -7.98], [-3.1689, -14.7355, -1.1802], [-1.3782, -11.7104, -1.1428], [-4.906, -11.8169, -1.1562], [0.0, -12.5222, -3.4063], [-1.7173, -15.5531, -3.4321], [1.7174, -15.5532, -3.4322], [-3.2078, -14.7745, -10.2523], [-1.3771, -11.5516, -10.2529], [-4.928, -11.7553, -10.263], [0.0, -12.4043, -12.531], [-2.0021, -15.5107, -12.6017], [2.0023, -15.5109, -12.6018], [0.0, -20.2096, -5.7313], [1.7174, -17.1786, -5.7055], [-1.7174, -17.1786, -5.7054], [-3.1302, -7.0858, -7.9574], [-4.921, -10.1108, -7.9948], [-1.3934, -10.0043, -7.9814], [0.0, -20.4449, -1.2179], [1.8027, -17.1371, -1.1576], [-1.8026, -17.1371, -1.1576], [-3.175, -7.0266, -3.4284], [-4.9242, -10.1643, -3.4539], [-1.3715, -10.1206, -3.41], [0.0, -20.3275, -10.3131], [2.0024, -17.2211, -10.2423], [-2.0023, -17.2208, -10.2422], [-3.0912, -7.0468, -12.5918], [-4.9222, -10.2696, -12.5912], [-1.3713, -10.0659, -12.581], [0.0, 5.4551, 2.2846], [0.0001, -7.231, -7.9156], [3.1625, -9.0874, -5.6769], [0.0, -7.2535, -3.4241], [3.1811, -9.0994, -1.1564], [0.0001, -7.2604, -12.6447], [3.1729, -9.1038, -10.3126], [3.1182, -12.7218, -7.9813], [0.0, -3.657, -5.7134], [3.1367, -12.7338, -3.4608], [0.0, -3.6797, -1.222], [3.1263, -12.7174, -12.5314], [0.0, -3.6501, -10.1993], [-3.1183, -12.7217, -7.9812], [0.0001, -14.5033, -5.7789], [-3.1367, -12.7337, -3.4607], [0.0, -14.5523, -1.0411], [-3.1263, -12.7173, -12.5315], [-0.0001, -14.186, -10.0177], [0.0, -18.1794, -8.0967], [-3.1625, -9.0875, -5.6769], [0.0, -18.2285, -3.3587], [-3.1811, -9.0995, -1.1565], [0.0, -18.5458, -12.8264], [-3.1729, -9.1039, -10.3126]]}}}}, "for reference, copper's vacancy, calculated alike": {"migration barrier, eV": {"r²SCAN": 0.81, "PBEsol": 0.82, "RPBE": 0.69}, "activation energy, with its formation, eV": {"r²SCAN": 1.96, "PBEsol": 2.07, "RPBE": 1.68}}, "doubts": ["Some of these results are doubtful; see the notes after them."], "notes_on_the_results": {"doubts": ["The potential's search left paths untried or unsettled that might be lower along c."]}, "run_times": ["r²SCAN relaxation of the crystal, and its stresses in each functional, in our DFT code (8 atoms): 59 s on 16 vCPUs (AMD EPYC).", "r²SCAN relaxation in our DFT code (96 atoms): 11 s on 16 vCPUs (AMD EPYC).", "r²SCAN single point, with a search for lower electronic states, in our DFT code (96 atoms): 226 s on 16 vCPUs (AMD EPYC).", "PBEsol single point, with a search for lower electronic states, in our DFT code, 7 runs (96 to 97 atoms): 11 to 21 s each on one H200.", "RPBE single point, with a search for lower electronic states, in our DFT code, 7 runs (96 to 97 atoms): 11 to 15 s each on one H200.", "r²SCAN vibrations in our DFT code, 6 runs (96 to 97 atoms): 9 to 142 s each on one H200.", "search for forms and paths on a learned potential (97 atoms): 3,148 s on 16 vCPUs (AMD EPYC).", "r²SCAN single points on proposed structures in our DFT code, 3 runs (97 atoms): 9 to 10 s each on one H200.", "r²SCAN relaxation in our DFT code, 6 runs (97 atoms): 7 to 10 s each on one H200.", "r²SCAN climbing-image elastic band in our DFT code, 7 runs (97 atoms): 12 to 25 s each on one H200.", "r²SCAN single point, with a search for lower electronic states, in our DFT code, 6 runs (97 atoms): 15 to 21 s each on one H200."]}